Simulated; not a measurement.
{"material": "Pnnm CrB₄(001) on I4₁22 CdAs₂(110)", "family": "metals on semiconductors and insulators", "design": {"substrate": "CdAs2", "film": "CrB4", "fit": 1}, "method": "One abrupt interface between two stoichiometric slabs in vacuum, at 0 K, with the film strained to the substrate. Indices are on the axes of each space group's standard setting. Each crystal was relaxed beforehand in r²SCAN+rVV10 in VASP. The learned potential PET-MAD ranked its faces and endings, and with D3 chose the arrangement, and but for magnetic metals and some other magnets set the film's thinning and inner displacements and each slab's far face, which DFT holds as they are. r²SCAN+rVV10 in our DFT code (PAW, 480 eV, dipole correction) relaxed up to 6 Å on each side of the interface, and the same atoms of each slab alone, for up to three pairs of endings. The values are those of the pair with the highest work of separation less the cost of its two cuts, which is the potential's less what the bare slabs gain in DFT. Band edges are those of the unstrained bulk crystals in HSE06, plus any spin–orbit shift from r²SCAN in VASP, lined up by the atoms' potentials in each slab's middle, and followed to the interface along any field there.", "check_against_measurements": {"summary": "The barriers were compared with published measurements on 249 pairs, whatever face was measured and with a pair's two barriers related by its measured gap, and were 0.45 eV off for electrons and 0.53 for holes (root mean square), with the largest misses on wide gaps. Their differences between two substrates under one metal beat predicting none, though for electrons only narrowly without the gaps of over 5 eV, but those between two metals on one substrate didn't: they were 0.44 eV off against 0.38, though 70% of those measured at 0.2 eV or more had the right sign. The works were compared with those of 62 pairs, mostly from liquid drops on ceramics or glass and then raised by 28% (the median by which the solid metals' calculated surface energies exceed their liquids' measured surface tensions), and were 0.76 J/m² too high on average, most of all on nitrides, SiC and diamond, and their differences were worse than predicting none (1.04 against 0.54 J/m²). The dipole is unchecked. Where two metals' barriers were calculated to differ by 0.65 eV or more, the measured difference was typically a third of that, so a ranking of metals is the calculation's, and may not hold in real contacts. The 25 electron barriers that were calculated at 0.6 eV or less, with 1.5 eV or more for holes, were 0.5 eV too low on average. About a fifth of the library was added after this comparison: most of its magnets, ordered alloys and semimetals, every crystal of over 24 atoms, and those with Pr, Nd or a noble gas. Eleven electron barriers with those metals, seven of them Cr's, were then 0.77 eV off, or 0.43 without Cr on BN, which was 2.2 eV too low. Three more were stopped unfinished.", "properties": {"electron barrier": {"bar": "missed, with an error in a change of substrate of 0.63 eV, against a bar of 0.40 and 1.31 for predicting no change", "least_change_taken_as_resolved": "0.65 eV"}, "hole barrier": {"bar": "missed, with an error in a change of substrate of 0.80 eV, against a bar of 0.40 and 1.71 for predicting no change", "least_change_taken_as_resolved": "0.8 eV"}}, "failed": {"a barrier's change between two metals on one substrate": "an error of 0.44 eV, against a bar of 0.40 and 0.38 for predicting no change", "work of separation": "an error in a change of 1.04 J/m², against a bar of 0.45 and 0.54 for predicting no change"}}, "known_limit": "Against measurements of liquid metals on crystals with a gap, this method's works of separation did worse than predicting no change. They are those of ideal, clean faces, and can be many times the measured ones, above all on diamond, SiC and nitrides. Our DFT code often warns that a k-mesh, which is shifted off Γ, lacks the crystal's symmetry. For 107 bulk crystals with that warning, the HSE06 gaps were within 0.1 eV of VASP's. Its effect on the slabs is untested.", "warnings": ["Nothing tests how far the two crystals would react in time, or whether this interface could be grown. Other faces, endings or oxygen contents can give very different values."], "caution": "Some of these results are doubtful; see the notes after them.", "substrate": {"formula": "CdAs2", "space_group": "I4_122", "lattice_lengths_A": [7.997, 7.997, 4.701], "face": "(110)", "cells_in_the_ending": 2, "outer_planes_before_relaxing": "Cd, As₄ at 1.8 Å, Cd₂ at 2.8 Å", "on_the_relaxed_bare_face": "each element's outermost atom lies at a depth of 0.0 Å for Cd and 1.0 Å for As", "hse06_gap_eV": 0.91, "r2scan_rvv10_gap_without_spin_orbit_coupling_eV": 0.6, "spin_orbit_coupling_included": true, "bare_ionisation_energy_eV": 4.53, "bare_electron_affinity_eV": 3.62}, "film": {"formula": "CrB4", "space_group": "Pnnm", "lattice_lengths_A": [4.706, 5.452, 2.845], "face": "(001)", "cells_in_the_ending": 1, "outer_planes_before_relaxing": "CrB₄, CrB₄ at 1.4 Å, CrB₄ at 2.8 Å", "on_the_relaxed_bare_face": "each element's outermost atom lies at a depth of 0.0 Å for B and 0.1 Å for Cr", "note": "The lattice lengths are the unstrained crystal's, and the bare levels the strained film's.", "bare_work_function_eV": 4.68}, "fit": "2 cells of CrB₄(001) on 2 of CdAs₂(110), with [100] along [001], in 53.2 Å² and 118 atoms; the film is strained by +3.7% and −0.1% in the plane and −0.7% along its normal", "values": {"electron_barrier_eV": 0.3, "hole_barrier_eV": 0.61, "work_of_separation_J_per_m2": 1.62, "shortest_distance_across_A": 2.16, "interface_dipole_eV": 0.76}, "standard_errors": {}, "definitions": {"electron_barrier_eV": "The substrate's conduction edge less the Fermi level.", "hole_barrier_eV": "The Fermi level less the substrate's valence edge.", "work_of_separation_J_per_m2": "The energy to part the interface into two relaxed slabs, with the film still strained.", "shortest_distance_across_A": "The shortest distance between an atom of the substrate and one of the film.", "interface_dipole_eV": "How far joining raises the film's levels against the substrate's, from where a common vacuum level puts them."}, "search": ["the learned potential PET-MAD, with D3's dispersion, relaxed 32 placings, and has a work of separation of 1.63 J/m² for this one", "CdAs₂(110) is made neutral by a partly filled outer plane, and ends, before relaxing and in 2 cells of its face, in Cd, As₄ at 1.8 Å, Cd₂ at 2.8 Å", "CrB₄ ends, before relaxing and in one cell of its face, in CrB₄, CrB₄ at 1.4 Å, CrB₄ at 2.8 Å"], "other_endings": [], "bonding": "shortest distance across 2.16 Å (B–As, the film's atom first); contacts within 1.17 times their covalent radii and 0.7 Å of both atoms' shortest: B–As 1.9 per nm² at 2.16 Å, Cr–As 3.8 per nm² at 2.54–2.76 Å, B–Cd 5.6 per nm² at 2.60–2.62 Å, Cr–Cd 3.8 per nm² at 2.71 Å", "structure": {"cell_A": [[4.701, 0.0, 0.0], [0.0, 11.309, 0.0], [0.0, 0.0, 44.8]], "symbols": "Cd As As As As Cd Cd As As As As Cd Cd As As As As Cd Cd As As As As Cd Cd As As As As Cd Cd As As As As Cd Cd As As As As Cd Cd As As As As Cd Cr B B B B Cr B B B B Cr B B B B Cr B B B B Cr B B B B Cr B B B B Cr B B B B Cr B B B B Cr B B B B Cr B B B B Cr B B B B Cr B B B B Cr B B B B Cr B B B B", "substrate_atoms": 48, "positions_from_the_learned_potential_A": [[0.02, 11.26, 6.87], [1.86, 1.12, 8.34], [0.64, 4.64, 8.21], [4.06, 6.67, 8.21], [2.84, 10.19, 8.36], [3.63, 3.0, 9.39], [1.07, 8.3, 9.4], [1.73, 4.6, 10.38], [0.58, 1.07, 10.42], [4.13, 10.23, 10.43], [2.97, 6.7, 10.38], [2.35, 0.0, 12.16], [4.7, 5.65, 12.16], [4.11, 1.07, 13.92], [2.94, 4.58, 13.92], [1.76, 6.73, 13.92], [0.59, 10.24, 13.92], [1.18, 2.83, 14.99], [3.53, 8.48, 14.99], [4.11, 4.58, 16.06], [2.94, 1.07, 16.06], [1.76, 10.24, 16.06], [0.59, 6.73, 16.06], [4.7, 0.0, 17.82], [2.35, 5.65, 17.82], [1.76, 1.07, 19.57], [0.59, 4.58, 19.57], [4.11, 6.73, 19.57], [2.94, 10.24, 19.57], [3.53, 2.83, 20.64], [1.18, 8.48, 20.64], [1.76, 4.58, 21.72], [0.59, 1.07, 21.72], [4.11, 10.24, 21.72], [2.94, 6.73, 21.72], [2.31, 11.29, 23.58], [0.02, 5.65, 23.4], [4.0, 1.08, 25.48], [2.88, 4.76, 25.07], [1.86, 6.98, 24.87], [0.48, 10.28, 25.45], [1.22, 2.83, 26.09], [3.33, 8.61, 26.58], [4.39, 4.74, 27.07], [2.7, 1.15, 27.59], [1.53, 10.31, 27.7], [0.68, 6.95, 27.0], [2.19, 5.25, 28.45], [4.61, 5.07, 37.93], [3.96, 8.53, 37.84], [0.56, 7.26, 37.84], [3.63, 6.88, 37.92], [0.89, 8.91, 37.92], [2.26, 7.89, 36.62], [1.52, 9.99, 36.71], [2.99, 5.79, 36.71], [1.2, 6.09, 36.69], [3.32, 9.7, 36.69], [4.61, 5.07, 35.22], [3.85, 8.62, 35.23], [0.66, 7.17, 35.23], [3.55, 6.87, 35.23], [0.97, 8.92, 35.23], [2.26, 7.9, 33.84], [1.48, 9.98, 33.84], [3.03, 5.81, 33.84], [1.22, 6.09, 33.84], [3.29, 9.7, 33.84], [4.6, 5.07, 32.47], [3.84, 8.64, 32.44], [0.66, 7.17, 32.46], [3.55, 6.88, 32.46], [0.96, 8.93, 32.45], [2.24, 7.9, 31.08], [1.52, 9.99, 30.98], [3.0, 5.81, 31.05], [1.18, 6.09, 31.04], [3.32, 9.71, 30.96], [4.56, 5.05, 29.74], [3.94, 8.54, 29.79], [0.56, 7.25, 29.86], [3.6, 6.89, 29.77], [0.9, 8.9, 29.78], [4.61, 10.72, 37.93], [3.96, 2.87, 37.84], [0.56, 1.6, 37.84], [3.63, 1.22, 37.92], [0.89, 3.26, 37.92], [2.26, 2.24, 36.62], [1.52, 4.34, 36.71], [2.99, 0.14, 36.71], [1.2, 0.44, 36.69], [3.32, 4.04, 36.69], [4.61, 10.72, 35.22], [3.85, 2.96, 35.23], [0.66, 1.52, 35.23], [3.55, 1.22, 35.23], [0.97, 3.26, 35.23], [2.26, 2.24, 33.84], [1.48, 4.33, 33.84], [3.03, 0.15, 33.84], [1.22, 0.44, 33.84], [3.29, 4.04, 33.84], [4.61, 10.72, 32.43], [3.85, 2.96, 32.45], [0.67, 1.5, 32.44], [3.55, 1.2, 32.42], [0.96, 3.26, 32.46], [2.26, 2.24, 31.08], [1.49, 4.33, 31.05], [3.03, 0.17, 30.93], [1.21, 0.44, 30.96], [3.31, 4.04, 31.04], [4.65, 10.71, 29.67], [3.96, 2.91, 29.86], [0.56, 1.61, 29.8], [3.57, 1.26, 29.5], [0.91, 3.27, 29.76]], "relaxed_positions_A": [[0.02, 11.26, 6.87], [1.86, 1.12, 8.34], [0.64, 4.64, 8.21], [4.06, 6.67, 8.21], [2.84, 10.19, 8.36], [3.63, 3.0, 9.39], [1.07, 8.3, 9.4], [1.73, 4.6, 10.38], [0.58, 1.07, 10.42], [4.13, 10.23, 10.43], [2.97, 6.7, 10.38], [2.35, 0.0, 12.16], [4.7, 5.65, 12.16], [4.11, 1.07, 13.92], [2.94, 4.58, 13.92], [1.76, 6.73, 13.92], [0.59, 10.24, 13.92], [1.18, 2.83, 14.99], [3.53, 8.48, 14.99], [4.11, 4.58, 16.06], [2.94, 1.07, 16.06], [1.76, 10.24, 16.06], [0.59, 6.73, 16.06], [4.7, 0.0, 17.82], [2.35, 5.65, 17.82], [1.76, 1.07, 19.57], [0.59, 4.58, 19.57], [4.11, 6.73, 19.57], [2.94, 10.24, 19.57], [3.53, 2.83, 20.64], [1.18, 8.48, 20.64], [1.76, 4.58, 21.72], [0.59, 1.07, 21.72], [4.11, 10.24, 21.72], [2.94, 6.73, 21.72], [2.26, 11.16, 23.58], [0.1, 5.82, 23.4], [4.03, 1.05, 25.44], [2.93, 4.79, 25.01], [1.96, 7.05, 24.88], [0.41, 10.2, 25.44], [1.26, 2.85, 25.99], [3.35, 8.64, 27.16], [4.41, 4.76, 27.02], [2.77, 1.19, 27.56], [1.45, 10.44, 27.67], [0.73, 6.96, 26.97], [2.18, 5.12, 28.41], [4.56, 5.1, 37.96], [3.91, 8.56, 37.87], [0.51, 7.29, 37.87], [3.57, 6.91, 37.95], [0.84, 8.95, 37.96], [2.2, 7.93, 36.65], [1.47, 10.03, 36.74], [2.94, 5.83, 36.74], [1.15, 6.12, 36.72], [3.27, 9.73, 36.72], [4.56, 5.1, 35.25], [3.8, 8.65, 35.26], [0.61, 7.2, 35.26], [3.49, 6.9, 35.26], [0.92, 8.95, 35.27], [2.2, 7.93, 33.88], [1.43, 10.02, 33.88], [2.98, 5.84, 33.88], [1.16, 6.12, 33.88], [3.24, 9.73, 33.88], [4.55, 5.1, 32.49], [3.77, 8.68, 32.45], [0.63, 7.19, 32.47], [3.51, 6.92, 32.47], [0.9, 8.95, 32.46], [2.2, 7.92, 31.06], [1.47, 10.04, 31.0], [2.96, 5.83, 31.06], [1.15, 6.11, 31.05], [3.27, 9.74, 30.97], [4.54, 5.06, 29.76], [3.87, 8.55, 29.72], [0.54, 7.27, 29.83], [3.57, 6.9, 29.74], [0.85, 8.92, 29.81], [4.56, 10.75, 37.96], [3.91, 2.9, 37.87], [0.51, 1.64, 37.87], [3.57, 1.25, 37.95], [0.84, 3.29, 37.96], [2.2, 2.27, 36.65], [1.47, 4.37, 36.74], [2.94, 0.17, 36.74], [1.15, 0.47, 36.72], [3.27, 4.07, 36.72], [4.56, 10.75, 35.25], [3.8, 3.0, 35.26], [0.61, 1.55, 35.26], [3.49, 1.25, 35.26], [0.92, 3.3, 35.27], [2.2, 2.27, 33.88], [1.43, 4.36, 33.88], [2.98, 0.18, 33.88], [1.16, 0.47, 33.88], [3.24, 4.08, 33.88], [4.56, 10.76, 32.45], [3.78, 3.0, 32.47], [0.63, 1.52, 32.46], [3.5, 1.24, 32.44], [0.9, 3.29, 32.48], [2.2, 2.27, 31.06], [1.43, 4.37, 31.07], [2.98, 0.17, 30.94], [1.17, 0.45, 30.98], [3.25, 4.09, 31.06], [4.61, 10.73, 29.66], [3.92, 2.93, 29.88], [0.53, 1.65, 29.81], [3.55, 1.28, 29.58], [0.87, 3.3, 29.72]], "largest_force_eV_per_A": 0.036}, "notes_on_the_results": {"warnings": ["The slab of CdAs₂ carries a field, by which its levels are put 0.12 eV lower at the interface than in its middle. The values are less sure for that.", "Alone, the slab of CdAs₂ has states deep in its gap, as a face that isn't fully reconstructed does. Its bare levels, the dipole and the work may therefore be far from a real surface's, and so may the line-up where the crystals hardly bond."]}, "run_times": ["structure search with the learned potential PET-MAD and D3 (118 atoms): 318 s on 16 vCPUs (AMD EPYC).", "r²SCAN+rVV10 potentials and edges of a bulk crystal in our DFT code (6 atoms): 7 s on 16 vCPUs (AMD EPYC).", "HSE06 band edges of a bulk crystal in our DFT code (6 atoms): 24 s on 16 vCPUs (AMD EPYC).", "r²SCAN+rVV10 relaxation of a slab in our DFT code, 3 runs (48 to 118 atoms): 40 to 773 s each on 16 vCPUs (AMD EPYC, Intel Xeon).", "r²SCAN+rVV10 single point of a slab in our DFT code, 3 runs (48 to 118 atoms): 37 to 304 s each on 16 vCPUs (AMD EPYC)."]}